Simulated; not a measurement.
{"formula": "NaRaTaSe4", "space_group": "P2_1/m", "property": "orbital make-up of the electronic states", "method": {"name": "r²SCAN+rVV10, with Löwdin's projections of the states", "program": "our DFT code", "known_error": "In our tests on 61 crystals, our DFT code and VASP agreed within 0.05 eV on a centre and 1 point on a share nine times in ten, but another choice of orbitals often changes a share by 10 to 60% of itself, and typically moves a centre by 0.1 eV, or by 0.3 for an early metal's d and 0.7 for a metal's p."}, "notes": ["Our DFT code projects the states on free atoms' orbitals, made orthogonal by Löwdin's method, and our own script averages over energy, so counts and shares are approximate.", "A shell's centre is the mean energy of the middle 80% of its filled states, over all its element's atoms, and its marks are the means around their 10% and 90% points. Its count includes its share of the bonds, so a formally empty shell has one too.", "Energies are from the valence-band top, and states are counted down to −17 eV. A shell may have gaps between its marks, so its centre is a mean and needn't be a level. Weight in a distant band can pull a mark far out, and the centre too.", "The shares of the highest filled and the lowest empty state are means over any states that are degenerate with them. Those within 0.3 eV can differ, since a flatter band nearby can outweigh that state.", "The rest of the states lies in shells that aren't named, such as most elements' outer s, or in no orbital, as between the atoms. Most metals' empty p shells aren't projected on, so their neighbours' counts and shares take in part of that weight.", "The empty d shell of Ra is projected on for the shares, and not for the counts.", "The d shell of Ra is wide enough to take in part of the neighbours' states, so its weight in the filled states can be too high.", "These states are calculated without spin–orbit coupling, which would split Se 4p and Ta 5d.", "The remaining notes are on the crystal's structure and ground state.", "Nearly all the compounds of Ra from which the hull is built are copies of like elements' compounds, so a missing competing phase is likelier than usual.", "The gap in r²SCAN+rVV10 is typically 20 to 30% too narrow, by our tests."], "caution": "The crystal's structure or ground state is in some doubt; see the notes after the results.", "structure": {"cell": {"a": 6.998, "b": 7.207, "c": 9.027, "beta": 107.86}, "sites": [["Na", "2e", 0.2324, 0.25, 0.0513], ["Ra", "2e", 0.2624, 0.25, 0.5684], ["Ta", "2e", 0.7844, 0.25, 0.1851], ["Se", "2e", 0.5868, 0.25, 0.9209], ["Se", "2e", 0.5945, 0.25, 0.3676], ["Se", "4f", 0.0097, 0.5085, 0.2392]], "relaxed_in": "r²SCAN+rVV10", "starting_structure": "a guess, made by putting other elements into another crystal's structure, with its cell estimated from like compounds, by learned potentials and a fit to DFT's volumes"}, "values": {"filled_shells": {"Ta 5d": {"electrons_per_atom": 3.7, "centre_eV": null, "lower_mark_eV": null, "upper_mark_eV": -1.5}, "Se 4p": {"electrons_per_atom": 4.8, "centre_eV": -1.78, "lower_mark_eV": -3.1, "upper_mark_eV": -0.4}}, "shares_within_0.3_eV_of_the_valence_band_top_percent": {"Se 4p": 94, "Ra 6d": 2, "Ta 5d": 2, "the rest": 2}, "shares_within_0.3_eV_of_the_conduction_band_bottom_percent": {"Ta 5d": 63, "Se 4p": 17, "Ra 6d": 11, "the rest": 9}, "shares_of_the_highest_filled_state_percent": {"Se 4p": 98, "Ta 5d": 1, "the rest": 2}, "shares_of_the_lowest_empty_state_percent": {"Ta 5d": 68, "Ra 6d": 13, "Se 4p": 12, "the rest": 7}}, "ground_state": {"method": "r²SCAN+rVV10", "program": "our DFT code", "energy_above_hull_meV_per_atom": 11, "magnetic_order": "none"}, "notes_on_the_results": {"notes": ["Part of Ta 5d lies far down, among the s bands, which pull its lower mark down to −7.5 eV, and can pull its centre too, which comes out at −2.43 eV, so neither is given as a value.", "The remaining notes are on the crystal's structure and ground state.", "Started from a learned potential's guess instead, DFT relaxes the crystal into another form, with space group P2_1/m and 30.61 Å³ per atom, which is 8 meV per atom lower, and which the energy above the hull doesn't count."]}, "run_times": {"this_property": ["Our DFT code, r²SCAN+rVV10 single point with density of states, 2 runs (14 atoms, 48 k-points, 504-point k-mesh for the density of states): 39 to 85 s each on 16 vCPUs.", "Of these, the runs added for the analysis of the shells (methods run: r²SCAN+rVV10) used 10 vCPU-minutes.", "Of these, the runs added for the analysis of the band edges (methods run: r²SCAN+rVV10) used 23 vCPU-minutes.", "A calculation may also rest on runs that weren't added for it."]}}